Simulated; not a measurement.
{"formula": "Ra2SrRuO6", "space_group": "Fm-3m", "property": "magnetic ordering temperature, exchange couplings and magnons", "method": {"name": "r²SCAN linear response, with a classical Monte Carlo", "program": "The DFT code and UppASD 6.0.2"}, "notes": ["These values belong to the calculated collinear order, which may well not be the real one, and another order would have others.", "The spins are turned slightly, with all the electrons free to relax, and the energy is mapped on E = −Σ J e·e over pairs of unit vectors, so a positive J favours parallel spins.", "The model leaves out anisotropy, which can hold a collinear order against a small gain.", "The Curie–Weiss temperature is much rougher than an ordering temperature, and can have the wrong sign where couplings compete.", "A coupling's neighbours are the number of such pairs that an atom of its first site has, on average.", "The values leave out spin–orbit coupling.", "The remaining notes are on the crystal's structure and ground state.", "Nearly all the compounds of Ra from which the hull is built are copies of like elements' compounds, so a missing competing phase is likelier than usual.", "Without a U, r²SCAN can turn an insulating oxide or halide with moments into a metal.", "The magnetic orders were compared without spin–orbit coupling, which is strong on Ru, and can change which is lowest.", "r²SCAN can give a metal moments that are too large, or that the real one lacks, and can choose the wrong order."], "caution": "Some of these results are doubtful; see the notes after them.", "values": {"neel_temperature_K": null, "mean_field_temperature_K": null, "curie_weiss_temperature_K": 33, "model_keeps_the_order": false, "magnon_bandwidth_meV": null, "mean_spins_with_what_they_induce_μB": {"Ru": 1.94}, "chief_couplings": [{"pair": "Ru–Ru", "distance_Å": 6.1, "neighbours": 6, "spins": "parallel", "J_meV": 2.98}, {"pair": "Ru–Ru", "distance_Å": 6.1, "neighbours": 6, "spins": "opposed", "J_meV": -0.93}, {"pair": "Ru–Ru", "distance_Å": 8.63, "neighbours": 6, "spins": "opposed", "J_meV": -0.09}, {"pair": "Ru–Ru", "distance_Å": 10.57, "neighbours": 6, "spins": "parallel", "J_meV": -0.32}, {"pair": "Ru–Ru", "distance_Å": 10.57, "neighbours": 18, "spins": "67% opposed", "J_meV": -0.01}, {"pair": "Ru–Ru", "distance_Å": 12.2, "neighbours": 6, "spins": "parallel", "J_meV": -0.22}, {"pair": "Ru–Ru", "distance_Å": 12.2, "neighbours": 6, "spins": "parallel", "J_meV": -0.02}]}, "structure": {"cell": {"a": 8.627}, "sites": [["Ra", "8c", 0.25, 0.25, 0.25], ["Sr", "4a", 0, 0, 0], ["Ru", "4b", 0.5, 0.5, 0.5], ["O", "24e", 0.2778, 0, 0]], "relaxed_in": "r²SCAN", "starting_structure": "a guess, made by putting other elements into another crystal's structure, with its cell estimated from like compounds, by learned potentials and a fit to DFT's volumes"}, "ground_state": {"method": "r²SCAN", "program": "dft", "energy_above_hull_meV_per_atom": 0, "magnetic_order": "antiferromagnetic"}, "notes_on_the_results": {"notes": ["With all its spins parallel, the crystal lies 11 meV per spin above this order in r²SCAN, which is far more than in the model. So its spins don't follow the model, and none of these values can be relied on.", "An oxide or a halide without a gap is often a false metal, whose couplings can be far from the real crystal's.", "In this calculation it is a metal.", "All of one atom's couplings add up to: Ru +21.5 meV. In such a sum each counts as positive where it favours this order. The model fades them out between 12 and 24 Å, and each sum is of the faded ones, though the chief couplings are given whole. Pairs that the crystal's symmetry relates have different couplings in this order, which no Heisenberg model on a rigid lattice would give. One cause may be that the order strains the cell, so that the pairs' lengths differ from those listed by up to 0.04 Å. The couplings are therefore averaged for all but the magnons, and then add up to: Ru −0.71 meV. In the model, parallel spins lie 4.6 meV per spin below this order, with the structure held.", "Cooled in UppASD, the model ends in another collinear order, 4.6 meV per spin below this order. In that state the Ru–Ru pairs at 6.10 Å that are opposed in this order have a mean cosine of +1.00, and the Ru–Ru pairs at 10.57 Å that are opposed in this order have a mean cosine of +1.00.", "In a classical Monte Carlo (UppASD) the cooled state orders at 18 K, against 33 K in mean field. Since that state isn't the collinear order that was calculated, neither of its temperatures is given as a value. Couplings from small turns may not hold so far from the calculated order, so they suggest only that turning some spins would lower it. The order's stiffness depends on distant couplings, which fade out of the model between 12 and 24 Å, so the Monte Carlo's figure is rough.", "The response is on a k-mesh of 256 points, with a smearing of 0.1 eV.", "A metal's distant couplings converge slowly. In our test on 142 metals of up to 16 atoms, by the force theorem, a k-mesh 1.5 times as fine, with the couplings faded out by 36 Å, changed the mean-field temperature by a median 1%. It changed those stiffnesses and magnon speeds that we would give as values by a median 3%, and one in ten by over 14%, and it reversed the order's stability against small turns in 9 of the metals.", "The remaining notes are on the crystal's structure and ground state.", "The Ru ions lie on a symmetry axis and, by a rough count from the net moment, may have their d level partly filled. Uniform strains that split it led to no clearly lower state, but no run started from a Jahn–Teller distortion that alternates from ion to ion. So r²SCAN could have missed a gap that needs such a distortion, or an order of the orbitals or charges.", "In its magnetic order, a distortion strains the crystal by up to 0.5% and shifts atoms by up to 0.02 Å, which is averaged out in the structure that is given."]}, "run_times": {"this_property": ["r²SCAN single point (20 atoms, 49 k-points, spin-polarised, light settings): 41 s on 4 vCPUs (Intel Xeon).", "r²SCAN single point with exchange couplings (20 atoms, 256 k-points, spin-polarised): 7.8 min on 8 vCPUs (Intel Xeon).", "UppASD, classical Heisenberg Monte Carlo temperature scan with the model's ground state and spin waves (2 spins and 368 couplings per cell, supercells of some thousands of spins): 3.0 min on 2 vCPUs (AMD EPYC).", "Together these used 71 vCPU-minutes."]}}